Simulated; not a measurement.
{"formula": "Ca3Pt2Ga3", "space_group": "Cmcm", "property": "orbital make-up of the electronic states", "method": {"name": "r²SCAN, with Löwdin's projections of the states", "program": "our DFT code", "known_error": "In our tests on 61 crystals, our DFT code and VASP agreed within 0.05 eV on a centre and 1 point on a share nine times in ten, but another choice of orbitals often changes a share by 10 to 60% of itself, and typically moves a centre by 0.1 eV, or by 0.3 for an early metal's d and 0.7 for a metal's p."}, "notes": ["Our DFT code projects the states on free atoms' orbitals, made orthogonal by Löwdin's method, and our own script averages over energy, so counts and shares are approximate.", "A shell's centre is the mean energy of the middle 80% of its filled states, over all its element's atoms, and its marks are the means around their 10% and 90% points. Its count includes its share of the bonds, so a formally empty shell has one too.", "Energies are from the Fermi level, and states are counted down to −12 eV, or −17 for Ga 4s and Ga 4p. A shell may have gaps between its marks, so its centre is a mean and needn't be a level. Weight in a distant band can pull a mark far out, and the centre too.", "Densities of states are of both spins, and are converged to about 5%, except beside narrow peaks and in dips. Those at the Fermi level are averaged over about 0.1 eV, so beside a steep edge they take in its tail.", "The rest of the states lies in shells that aren't named, such as most elements' outer s, or in no orbital, as between the atoms. Most metals' empty p shells aren't projected on, so their neighbours' counts and shares take in part of that weight.", "The empty d shell of Ca is projected on for the shares, and not for the counts.", "The d shell of Ca is wide enough to take in part of the neighbours' states, so its weight at the Fermi level can be too high.", "These states are calculated without spin–orbit coupling, which would split Pt 5d."], "values": {"filled_shells": {"Pt 5d": {"electrons_per_atom": 9.1, "centre_eV": -3.41, "lower_mark_eV": -4.6, "upper_mark_eV": -2.2}, "Ga 4s": {"electrons_per_atom": 1.5, "centre_eV": -6.24, "lower_mark_eV": -8.3, "upper_mark_eV": -1.7}, "Ga 4p": {"electrons_per_atom": 2.6, "centre_eV": -2.36, "lower_mark_eV": -5.3, "upper_mark_eV": -0.2}}, "states_at_the_fermi_level_per_eV_per_atom": 0.55, "mean_states_per_eV_per_atom_in_ranges_from_the_fermi_level": {"−1.5 to 0 eV": 0.46, "−0.3 to 0 eV": 0.63, "0 to 0.3 eV": 0.49, "0 to 1.5 eV": 0.46}, "shares_at_the_fermi_level_percent": {"Ga 4p": 52, "Ca 3d": 25, "Pt 5d": 11, "Ga 4s": 3, "the rest": 8}, "states_at_the_fermi_level_per_eV_per_atom_of_its_element": {"Ca 3d": 0.37, "Pt 5d": 0.25, "Ga 4s": 0.05, "Ga 4p": 0.76}}, "structure": {"cell": {"a": 4.414, "b": 10.515, "c": 14.952}, "sites": [["Ca", "4c", 0, 0.1319, 0.25], ["Ca", "8f", 0, 0.4227, 0.1075], ["Pt", "8f", 0, 0.2885, 0.603], ["Ga", "4c", 0, 0.8299, 0.25], ["Ga", "8f", 0, 0.1361, 0.0376]], "relaxed_in": "r²SCAN", "starting_structure": "a guess, made by putting other elements into a known structure and scaling its cell"}, "ground_state": {"method": "r²SCAN", "program": "our DFT code", "energy_above_hull_meV_per_atom": 25, "magnetic_order": "none"}, "notes_on_the_results": {"notes": ["Within 1.5 eV of the Fermi level the density of states, per eV and atom and averaged over about 0.1 eV, is highest (0.65) at −0.15 eV. It stays above half of that from −0.93 to +1.28 eV. Within 1.5 eV of the Fermi level it is lowest (0.29) at the upper end of that range."]}, "run_times": {"this_property": ["Our DFT code, r²SCAN single point with density of states, 2 runs (16 atoms, 243 k-points, 1,280-point k-mesh for the density of states): 2.0 to 3.4 min each on 16 vCPUs (Intel Xeon).", "Of these, the runs added for the analysis of the shells (methods run: r²SCAN) used 54 vCPU-minutes.", "Of these, the runs added for the analysis of the Fermi level (methods run: r²SCAN) used 33 vCPU-minutes.", "A calculation may also rest on runs that weren't added for it."]}}